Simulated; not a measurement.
{"formula": "Fr5ReO6", "space_group": "C2/m", "property": "orbital make-up of the electronic states", "method": {"name": "r²SCAN, with Löwdin's projections of the states", "program": "our DFT code", "known_error": "In our tests on 61 crystals, our DFT code and VASP agreed within 0.05 eV on a centre and 1 point on a share nine times in ten, but another choice of orbitals often changes a share by 10 to 60% of itself, and typically moves a centre by 0.1 eV, or by 0.3 for an early metal's d and 0.7 for a metal's p."}, "notes": ["Our DFT code projects the states on free atoms' orbitals, made orthogonal by Löwdin's method, and our own script averages over energy, so counts and shares are approximate.", "A shell's centre is the mean energy of the middle 80% of its filled states, over all its element's atoms, and its marks are the means around their 10% and 90% points. Its count includes its share of the bonds, so a formally empty shell has one too.", "What a shell has below the lowest energy that is counted, as in the 2s bands of N, O and F, is left out, so its count can be short.", "Energies are from the valence-band top, and states are counted down to −12 eV. A shell may have gaps between its marks, so its centre is a mean and needn't be a level. Weight in a distant band can pull a mark far out, and the centre too.", "The shares of the highest filled and the lowest empty state are means over any states that are degenerate with them. Those within 0.3 eV can differ, since a flatter band nearby can outweigh that state.", "These states are calculated without spin–orbit coupling, which would split Re 5d.", "The remaining notes are on the crystal's structure and ground state.", "Nearly all the compounds of Fr from which the hull is built are copies of like elements' compounds, so a missing competing phase is likelier than usual.", "The gap in r²SCAN is typically 20 to 30% too narrow, by our tests."], "caution": "Some of these results are doubtful; see the notes after them.", "structure": {"cell": {"a": 7.073, "b": 12.408, "c": 6.81, "beta": 109.32}, "sites": [["Fr", "2a", 0, 0, 0], ["Fr", "4g", 0, 0.3397, 0], ["Fr", "4h", 0, 0.1679, 0.5], ["Re", "2d", 0, 0.5, 0.5], ["O", "4i", 0.3391, 0, 0.6776], ["O", "8j", 0.1659, 0.3923, 0.6689]], "relaxed_in": "r²SCAN", "starting_structure": "a guess, made by putting other elements into another crystal's structure, with its cell estimated from like compounds, by learned potentials and a fit to DFT's volumes"}, "values": {"filled_shells": {"Re 5d": {"electrons_per_atom": 3.9, "centre_eV": -4.02, "lower_mark_eV": -5.2, "upper_mark_eV": -3.6}, "O 2p": {"electrons_per_atom": 5.1, "centre_eV": -1.6, "lower_mark_eV": -4.5, "upper_mark_eV": -0.2}}, "shares_within_0.3_eV_of_the_valence_band_top_percent": {"O 2p": 96, "the rest": 4}, "shares_within_0.3_eV_of_the_conduction_band_bottom_percent": {"Re 5d": 24, "O 2p": 15, "the rest": 62}, "shares_of_the_highest_filled_state_percent": {"O 2p": 97, "the rest": 3}, "shares_of_the_lowest_empty_state_percent": {"Re 5d": 13, "O 2p": 8, "the rest": 80}}, "ground_state": {"method": "r²SCAN", "program": "our DFT code", "energy_above_hull_meV_per_atom": 16, "magnetic_order": "none"}, "notes_on_the_results": {"notes": ["The rest of the states lies in shells that aren't named, such as most elements' outer s, or in no orbital, as between the atoms. At the conduction-band bottom it is so large that the named shells are a poor description. Most metals' empty p shells aren't projected on, so their neighbours' counts and shares take in part of that weight."]}, "run_times": {"this_property": ["Our DFT code, r²SCAN single point with density of states (12 atoms, 100 k-points, 900-point k-mesh for the density of states): 51 s on 16 vCPUs (Intel Xeon)."]}}